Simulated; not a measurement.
{"series": "The size of an interstitial Rh in crystals with a gap, at the charge 0", "what_changes": "the host", "about": "These values are gathered from the members' own records, and the series may have further members that aren't given here. A pair of members is compared in the methods that have both. The methods disagree on it if two put it in opposite orders, each by more than any stated margin, and it's otherwise too close to tell if one is within that margin. Signs are counted likewise. A percentage is null where the mean size is within the margin. Agreement between methods doesn't show that they're right.", "quantities": [{"quantity": "the relaxation volume, in Å³", "methods_and_checks": ["Plane-wave PAW DFT, from supercells' stresses, with each method on its own lattice. Against measurements, and as a share of their mean size, HSE06 missed the volumes of 12 dopants in Si, Ge, GaAs and diamond by 20% on average, the pressure shifts of 16 levels in Si, Ge, GaAs and InP by 19%, and the traceless dipoles of 6 defects in Si and diamond by 26%, with every clear sign right. Most of those levels' shifts are largely the band's own. No other host was checked, and so no oxide or nitride."], "members": [{"member": "4H-SiC", "HSE06": 17.7, "DD-r²SCAN": 18.0, "r²SCAN": 18.5}, {"member": "silicon", "HSE06": 4.1, "DD-r²SCAN": 3.7, "r²SCAN": 3.5}, {"member": "wurtzite GaN", "HSE06": 20.0, "DD-r²SCAN": 19.8, "r²SCAN": 20.6}, {"member": "zinc-blende GaAs", "HSE06": 9.4, "DD-r²SCAN": 10.0, "r²SCAN": 10.3}, {"member": "β-Si3N4", "HSE06": 3.0, "DD-r²SCAN": 3.1, "r²SCAN": 3.3}], "agreement": {"margin": 0.7, "all methods": {"on_each_member's_sign": {"agree": 5, "disagree": 0}, "on_each_pair's_order": {"agree": 9, "disagree": 0, "too_close_to_tell": 1}}, "DD-r²SCAN against HSE06": {"on_each_member's_sign": {"agree": 5, "disagree": 0}, "on_each_pair's_order": {"agree": 9, "disagree": 0, "too_close_to_tell": 1}, "mean_difference": 0.08, "mean_absolute_difference_as_percent_of_the_mean_size": 3.0, "mean_absolute_difference_in_changes_between_members_as_percent_of_their_mean_size": 5.3}, "r²SCAN against HSE06": {"on_each_member's_sign": {"agree": 5, "disagree": 0}, "on_each_pair's_order": {"agree": 9, "disagree": 0, "too_close_to_tell": 1}, "mean_difference": 0.4, "mean_absolute_difference_as_percent_of_the_mean_size": 5.9, "mean_absolute_difference_in_changes_between_members_as_percent_of_their_mean_size": 7.4}}}]}